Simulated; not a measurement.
{"series": "Adsorption of Ru(EtCp)(dmpd) on bare oxides", "what_changes": "the oxide", "about": "These values are gathered from the members' own records, and the series may have further members that aren't given here. A pair of members is compared in the methods that have both. The methods disagree on it if two put it in opposite orders, each by more than any stated margin, and it's otherwise too close to tell if one is within that margin. Signs are counted likewise. A percentage is null where the mean size is within the margin. Agreement between methods doesn't show that they're right.", "quantities": [{"quantity": "adsorption energy, in eV", "methods_and_checks": ["Plane-wave PAW DFT, with one adsorbate in a periodic slab's cell. A learned potential proposed the poses, r²SCAN+rVV10 relaxed the best, and the other functionals took its lowest structure, which they relaxed again on metals and left as it was elsewhere, so another form may be lower in them. Each value is for the lowest structure found in which the adsorbate stays whole, counted from the clean slab and the free adsorbate, and is negative for binding. A member that reacted in every start, or in effect in its lowest structure, is missing. Reactions weren't searched for and no barrier was calculated, so a member with no remark on a lower product may be only metastable too. Members can also differ in their cell, as each one's coverage shows, and unlike surfaces in their slab's thickness and in how fully they're ended."], "members": [{"member": "bare Cu₂O(111)", "note": "0.8 per nm²; Ru bonded to the surface's Cu at 2.71 Å; counted from a metastable form of the clean slab; its class is unchecked against measurements", "r²SCAN+rVV10": -1.74, "rev-vdW-DF2": -1.39, "RPBE-D3": -2.06, "HSE06-D3": -1.85, "ωB97M-V": -1.65}, {"member": "bare α-MoO₃(010)", "note": "0.8 per nm²; no bond to the surface; its class is unchecked against measurements; its own record has a doubt", "r²SCAN+rVV10": -1.12, "rev-vdW-DF2": -1.02, "RPBE-D3": -1.02, "HSE06-D3": -0.84}, {"member": "bare monoclinic WO₃(001)", "note": "0.9 per nm²; no bond to the surface; on a denser k-mesh than usual; this state may have a partly filled band, so its energy may depend more than usual on the coverage; its class is unchecked against measurements; its own record has a doubt", "r²SCAN+rVV10": -1.49, "rev-vdW-DF2": -1.3, "RPBE-D3": -1.55}], "agreement": {"margin": 0.05, "all methods": {"on_each_member's_sign": {"agree": 3, "disagree": 0}, "on_each_pair's_order": {"agree": 3, "disagree": 0}}, "rev-vdW-DF2 against r²SCAN+rVV10": {"on_each_member's_sign": {"agree": 3, "disagree": 0}, "on_each_pair's_order": {"agree": 3, "disagree": 0}, "mean_difference": 0.213, "mean_absolute_difference_as_percent_of_the_mean_size": 14.7, "mean_absolute_difference_in_changes_between_members_as_percent_of_their_mean_size": 40.3}, "RPBE-D3 against r²SCAN+rVV10": {"on_each_member's_sign": {"agree": 3, "disagree": 0}, "on_each_pair's_order": {"agree": 3, "disagree": 0}, "mean_difference": -0.0933, "mean_absolute_difference_as_percent_of_the_mean_size": 11.0, "mean_absolute_difference_in_changes_between_members_as_percent_of_their_mean_size": 67.7}, "HSE06-D3 against r²SCAN+rVV10": {"on_each_member's_sign": {"agree": 2, "disagree": 0}, "on_each_pair's_order": {"agree": 1, "disagree": 0}, "mean_difference": 0.085, "mean_absolute_difference_as_percent_of_the_mean_size": 13.6, "mean_absolute_difference_in_changes_between_members_as_percent_of_their_mean_size": 62.9}}}]}